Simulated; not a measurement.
{"property": "how strain changes a point defect's energies", "host": "α-quartz", "formula": "SiO2", "defect": "Ga on a site of Si paired with an interstitial Cu", "symbol": "Ga_Si–Cu_i", "method": "Plane-wave PAW DFT, in a supercell of 144 sites with one k-point away from Γ, Gaussian smearing of 0.01 eV and no symmetry, at 0 K and without vibrations, dispersion or spin–orbit coupling. Each charge starts from its own lowest site, structure and spin, which a search of many sites, rebonded shapes and random moves had found in r²SCAN and HSE06, without strain and with an older build. HSE06 relaxed the atoms to 0.005 eV/Å without strain, and to 0.01 at each strain of the series. DD-r²SCAN and r²SCAN each moved the atoms again, without strain. Each method has its own lattice and elastic constants, and its cutoff's middle is 510 eV in HSE06, 570 eV in DD-r²SCAN and 570 eV in r²SCAN. DD-r²SCAN is a dielectric-dependent global hybrid on r²SCAN, whose 41.7% of exact exchange is the inverse of r²SCAN's optical permittivity. G₀W₀ gives only the slope of the host's gap, on r²SCAN's orbitals and lattice and among 4×4×2 k-points, and warned that its gap or screening isn't converged. Each relaxed cell was searched for lower electronic states, with an open shell's net spin held. A strained one starts from the unstrained structure and magnetic order, so another form may come lower under strain. Dipoles come from the stress less the perfect supercell's, averaged over the defect's own symmetry. Charged formation energies have Kumagai and Oba's correction, with r²SCAN's static permittivity and its slope in the strain. Their dipoles take the band edge's own slope, in place of the program's estimated offset.", "known_error": "Against measurements, and as a share of their mean size, HSE06 missed the volumes of 12 dopants in Si, Ge, GaAs and diamond by 20% on average, the pressure shifts of 16 levels in Si, Ge, GaAs and InP by 19%, and the traceless dipoles of 6 defects in Si and diamond by 26%, with every clear sign right. Most of those levels' shifts are largely the band's own. No other host was checked, and so no oxide or nitride.", "definitions": "Strain and stress are positive in tension. The conventional cell's a lies along x and its b in the plane of x and y, and tensors are listed as xx, yy, zz, yz, xz and xy. The elastic dipole is minus the formation energy's slope in the strain, with the atoms' chemical potentials fixed. The relaxation volume is that energy's slope in the pressure, where 1 Å³ is 6.24 meV/GPa. It's the crystal's change of volume at a fixed number of sites. An atom's listed neighbours are only its nearest, and may leave out bonds that are over about a tenth longer. A charged defect's values depend on where its electrons go, and have the Fermi level tied to the valence band's top unless they name the conduction band. Where a strain splits either edge, dipoles and slopes take its mean, while the series takes the highest valence state and the lowest conduction one. Under biaxial strain the crystal is a film on the named plane with a free face, and under uniaxial stress a bar along the named direction with free sides, both by linear elasticity. Slopes are for the printed orientation under each equivalent plane or direction. The series takes at each sign the one that lowers the energy most, as if the defect could turn. Each charge is oriented and turned by itself, so the difference of two charges' printed slopes needn't be a level's. The values hold only for the printed form and its copies under the host's symmetry. Any form on an unlike site or along an unlike bond wasn't strained, though it can lie close in energy and have slopes of the other sign.", "notes": ["In this host relaxation volumes, and the slopes that follow from them, can depend on the supercell's size. In r²SCAN a larger supercell changed 5 of 14 tested states' relaxation volumes in this host by 12 to 26%.", "A charged state's volume from the pressure series' energies is rough in this host. A level that involves a strongly relaxed state can depend on the cell. ", "By the search it can also take the charge -2, at which it wasn't strained.", "All the methods share a supercell and k-point that needn't have the host's symmetry. Where an unpaired electron has nearly equal orbitals to choose from, that can pick one or turn the dipole."], "host_crystal": {"space_group": "P3_221", "a_b_c_Å": {"HSE06": [4.982, 4.982, 5.467], "DD-r²SCAN": [4.904, 4.904, 5.392], "r²SCAN": [4.919, 4.919, 5.416]}, "volume_per_atom_Å3": {"HSE06": 13.06, "DD-r²SCAN": 12.48, "r²SCAN": 12.61}, "bulk_modulus_GPa": {"HSE06": 32, "DD-r²SCAN": 36, "r²SCAN": 38}, "elastic_constants_in_HSE06_GPa": {"C11": 87, "C12": -3, "C13": 7, "C14": 20, "C24": -20, "C33": 94, "C44": 55, "C56": 20, "C66": 45}, "band_gap_eV": {"HSE06": 7.7, "DD-r²SCAN": 10.63, "r²SCAN": 6.61}, "gap_under_pressure_meV_per_GPa": {"HSE06": 105.0, "DD-r²SCAN": 129.0, "r²SCAN": 93.1, "G₀W₀": 77.2}, "dipole_to_add_per_unit_charge_for_the_conduction_band_in_HSE06_eV": [3.5, 3.5, 3.0, 0.0, 0.0, 0.0]}, "states": [{"charge": 1, "net_spin_μB": 1, "structure_in_HSE06": {"point_group_within_0.04_Å": "1", "in_words": "One Ga has 4 O at 1.74 to 1.91 Å, and lies 0.35 Å from a site of Si, which in the perfect crystal has 4 neighbours at a mean 1.61 Å. One Cu lies between the sites, with 3 O at 1.85 to 1.97 Å. The host's other largest moves are O by 0.41 Å, O by 0.40 Å, O by 0.37 Å and O by 0.37 Å. The largest moments, in μB, are 0.77 on Cu.", "nearest_atoms_Å": ["Ga 0.54 1.25 -0.41", "Cu -0.60 -1.21 0.34", "O -0.09 2.66 -1.22", "O 2.15 1.41 0.28", "O -0.70 0.56 0.87", "O -0.73 -3.13 0.25", "O 0.37 -0.47 -1.21", "O -0.38 3.75 -3.57"]}, "Bader_charges_and_volumes_in_HSE06": "Ga +2.06 e and 8.8 Å³; Cu +1.31 e and 10.8 Å³; the perfect host's O -1.68 e and 18.2 Å³; the perfect host's Si +3.35 e and 2.7 Å³", "elastic_dipole_eV": {"HSE06": [2.5, 5.9, -0.7, 0.3, 1.7, -3.1], "DD-r²SCAN": [3.1, 6.7, -0.1, 0.5, 1.2, -3.4], "r²SCAN": [2.7, 6.5, 0.3, 0.5, 1.5, -2.9]}, "relaxation_volume_Å3": {"HSE06": 14.1, "DD-r²SCAN": 15.6, "r²SCAN": 14.4}, "relaxation_volume_with_the_Fermi_level_at_the_conduction_band_Å3": {"HSE06": 30.9, "DD-r²SCAN": 36.3, "r²SCAN": 29.3}, "slopes_of_the_formation_energy": {"meV_per_%_of_biaxial_strain": {"(0 0 1)": {"HSE06": -85, "DD-r²SCAN": -98, "r²SCAN": -91}}, "meV_per_%_of_strain_under_uniaxial_stress": {"[1 0 0]": {"HSE06": -22, "DD-r²SCAN": -19, "r²SCAN": -13}, "[1 1 0]": {"HSE06": -17, "DD-r²SCAN": -16, "r²SCAN": -16}, "[0 1 0]": {"HSE06": -83, "DD-r²SCAN": -91, "r²SCAN": -84}}}}, {"charge": 0, "net_spin_μB": 0, "structure_in_HSE06": {"point_group_within_0.1_Å": "1", "in_words": "One Cu lies between the sites, with 3 O at 2.00 to 2.05 Å and 1 Ga at 2.77 Å. One Ga has 4 O at 1.77 to 1.86 Å, and lies 0.34 Å from a site of Si, which in the perfect crystal has 4 neighbours at a mean 1.61 Å. The host's other largest moves are O by 0.42 Å, O by 0.41 Å and O by 0.31 Å.", "nearest_atoms_Å": ["Cu -0.54 -1.27 0.08", "Ga 0.59 1.25 -0.14", "O -0.05 2.73 -0.87", "O 2.20 1.44 0.58", "O 0.58 -0.22 -1.29", "O -0.63 0.52 1.06", "O -0.74 -3.19 0.60", "O -0.28 3.74 -3.27"]}, "Bader_charges_and_volumes_in_HSE06": "Cu +0.72 e and 14.2 Å³; Ga +2.07 e and 8.4 Å³", "elastic_dipole_eV": {"HSE06": [5.8, 4.5, 2.3, -0.6, 0.0, -1.8], "DD-r²SCAN": [6.5, 5.0, 2.8, -0.1, -0.5, -1.7], "r²SCAN": [5.8, 5.2, 2.8, -0.4, 0.0, -1.9]}, "relaxation_volume_Å3": {"HSE06": 21.9, "DD-r²SCAN": 21.8, "r²SCAN": 20.0}, "slopes_of_the_formation_energy": {"meV_per_%_of_biaxial_strain": {"(0 0 1)": {"HSE06": -100, "DD-r²SCAN": -110, "r²SCAN": -103}}, "meV_per_%_of_strain_under_uniaxial_stress": {"[1 0 0]": {"HSE06": -57, "DD-r²SCAN": -56, "r²SCAN": -48}, "[1 1 0]": {"HSE06": -27, "DD-r²SCAN": -27, "r²SCAN": -21}, "[0 1 0]": {"HSE06": -60, "DD-r²SCAN": -58, "r²SCAN": -60}}}}], "levels": [{"transition": "(+1/0)", "above_the_valence_band_eV": {"HSE06": 2.74, "DD-r²SCAN": 4.88, "r²SCAN": 1.95}, "growth_of_its_distance_from_the_valence_band_meV_per_GPa": {"HSE06": 49, "DD-r²SCAN": 39, "r²SCAN": 35}, "growth_of_its_distance_from_the_conduction_band_meV_per_GPa": {"HSE06": 56, "DD-r²SCAN": 90, "r²SCAN": 58}}], "agreement_of_the_methods": "Each of the defect's volumes and slopes has 3 methods. Of the 13 that aren't close to zero, they agree on every sign, and their range is a median 13% of the largest size. They agree on the order of the charges' volumes.", "series_in_HSE06": {"hydrostatic_pressure": {"volume_change_%": [-1.5, 0.0, 1.5], "pressure_GPa": [0.52, 0.0, -0.45], "band_gap_eV": [7.754, 7.702, 7.649], "charge_+1": {"change_in_formation_energy_meV": [44, 0, -34], "the_same_at_the_conduction_band_meV": [96, 0, -88], "mean_distance_from_Ga_to_its_4_nearest_O_Å": [1.827, 1.829, 1.829], "mean_distance_from_Cu_to_its_3_nearest_O_Å": [1.917, 1.916, 1.915]}, "charge_0": {"change_in_formation_energy_meV": [68, 0, -63], "mean_distance_from_Cu_to_its_3_nearest_O_Å": [2.028, 2.029, 2.029], "mean_distance_from_Ga_to_its_4_nearest_O_Å": [1.814, 1.815, 1.816]}, "(+1/0)_above_the_valence_band_eV": [2.761, 2.737, 2.709]}, "biaxial_strain_on_(0 0 1)": {"strain_%": [-2.0, -1.0, 0.0, 1.0, 2.0], "stress_GPa": [-1.82, -0.88, 0.0, 0.78, 1.53], "volume_change_per_unit_strain": 1.85, "band_gap_eV": [7.834, 7.768, 7.702, 7.633, 7.55], "rise_of_the_valence_top_beyond_its_mean_slope_meV": [-1, -1, 0, 4, 21], "charge_+1": {"change_in_formation_energy_meV": [178, 87, 0, -77, -130], "the_same_at_the_conduction_band_meV": [310, 153, 0, -146, -282], "mean_distance_from_Ga_to_its_4_nearest_O_Å": [1.825, 1.827, 1.829, 1.83, 1.831], "mean_distance_from_Cu_to_its_3_nearest_O_Å": [1.918, 1.917, 1.916, 1.916, 1.914]}, "charge_0": {"change_in_formation_energy_meV": [209, 102, 0, -97, -186], "mean_distance_from_Cu_to_its_3_nearest_O_Å": [2.026, 2.029, 2.029, 2.029, 2.03], "mean_distance_from_Ga_to_its_4_nearest_O_Å": [1.813, 1.814, 1.815, 1.816, 1.817]}, "(+1/0)_above_the_valence_band_eV": [2.768, 2.753, 2.737, 2.718, 2.682]}, "uniaxial_stress_along_[1 0 0]_unless_another_is_named": {"strain_%": [-1.0, 0.0, 1.0], "stress_GPa": [-0.8, 0.0, 0.8], "volume_change_per_unit_strain": 0.89, "band_gap_eV": [7.733, 7.702, 7.657], "rise_of_the_valence_top_beyond_its_mean_slope_meV": [0, 0, 13], "charge_+1": {"direction": ["[1 1 0]", null, "[0 1 0]"], "change_in_formation_energy_meV": [16, 0, -69], "the_same_at_the_conduction_band_meV": [47, 0, -114], "mean_distance_from_Ga_to_its_4_nearest_O_Å": [1.829, 1.829, 1.83], "mean_distance_from_Cu_to_its_3_nearest_O_Å": [1.914, 1.916, 1.917]}, "charge_0": {"direction": ["[1 1 0]", null, "[0 1 0]"], "change_in_formation_energy_meV": [27, 0, -60], "mean_distance_from_Cu_to_its_3_nearest_O_Å": [2.025, 2.029, 2.026], "mean_distance_from_Ga_to_its_4_nearest_O_Å": [1.816, 1.815, 1.816]}, "(+1/0)_above_the_valence_band_eV": [2.748, 2.737, 2.746]}}, "run_times": ["HSE06 relaxation and search for lower states of the perfect supercell, in the DFT code (144 atoms): 24 s on one H200.", "HSE06 relaxation and search for lower states, in the DFT code, 2 runs (145 atoms): 27 to 30 s each on one H100.", "HSE06 relaxations and searches for lower states under strain of the perfect supercell, in the DFT code, 2 runs (144 atoms): 36 to 37 s each on one H100.", "HSE06 relaxations and searches for lower states under strain of the perfect supercell, in the DFT code, 2 runs (144 atoms): 38 to 68 s each on one H200.", "HSE06 relaxations and searches for lower states under strain, in the DFT code, 2 runs (145 atoms): 160 to 167 s each on one H100.", "DD-r²SCAN relaxation and search for lower states of the perfect supercell, in the DFT code (144 atoms): 47 s on one H200.", "DD-r²SCAN relaxation and search for lower states, in the DFT code, 2 runs (145 atoms): 52 to 62 s each on one H100.", "r²SCAN relaxation and search for lower states of the perfect supercell, in the DFT code (144 atoms): 97 s on 8 vCPUs (AMD EPYC).", "r²SCAN relaxation and search for lower states, in the DFT code, 2 runs (145 atoms): 200 to 229 s each on 8 vCPUs (AMD EPYC 9755)."]}